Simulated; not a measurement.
{"formula": "Sc9S2", "space_group": "Cmc2_1", "property": "Bader charges", "method": {"name": "r²SCAN, with Bader's analysis of the density", "program": "our DFT code", "known_error": "In our tests on over 100 crystals, our DFT code's and VASP's mean charges of an element differed by 0.01 e in the median, and by about 0.3 e at most, in perchlorates, where our DFT code's match a calculation with all the electrons."}, "notes": ["Sites are numbered by element in the order of the structure's list, and are given only where an element's atoms differ by 0.05 e or more.", "A Bader charge is not an oxidation state: in a salt it's usually smaller, and in an alloy it also counts how the atoms share the space.", "Our own script averages the atoms' charges, and gives any maximum of the density on a bond between two like atoms of a non-metal or metalloid to those atoms.", "Electrons between the atoms, as in an electride, count as an atom's unless the density has a maximum there.", "The remaining notes are on the crystal's structure and ground state.", "r²SCAN can give a metal moments that are too large, or that the real one lacks, and can choose the wrong order."], "caution": "The crystal's structure or ground state is in some doubt; see the notes after the results.", "structure": {"cell": {"a": 7.201, "b": 15.378, "c": 16.845}, "sites": [["Sc", "4a", 0, 0.0016, 0], ["Sc", "4a", 0, 0.0643, 0.1914], ["Sc", "4a", 0, 0.1325, 0.7661], ["Sc", "4a", 0, 0.1846, 0.3695], ["Sc", "4a", 0, 0.2403, 0.5674], ["Sc", "4a", 0, 0.2554, 0.0604], ["Sc", "4a", 0, 0.3211, 0.8629], ["Sc", "4a", 0, 0.3831, 0.2936], ["Sc", "4a", 0, 0.4284, 0.6967], ["Sc", "4a", 0, 0.4885, 0.4926], ["Sc", "8b", 0.2256, 0.0185, 0.3432], ["Sc", "8b", 0.2261, 0.2312, 0.2175], ["Sc", "8b", 0.2259, 0.4136, 0.1335], ["Sc", "8b", 0.2303, 0.1638, 0.9271], ["S", "8b", 0.2491, 0.3652, 0.9775], ["S", "8b", 0.25, 0.3816, 0.5829]], "relaxed_in": "r²SCAN", "starting_structure": "a guess, made by putting other elements into another crystal's structure, and relaxing or resizing it with learned potentials"}, "values": {"mean_charges_e": {"Sc": 0.43, "S": -1.75}, "charges_of_unlike_sites_e": {"Sc1": 0.46, "Sc2": 0.5, "Sc3": 0.49, "Sc4": 0.02, "Sc5": 1.08, "Sc6": 0.74, "Sc7": 0.47, "Sc8": 0.5, "Sc9": 0.4, "Sc10": 1.07, "Sc11": 0.52, "Sc12": 0.2, "Sc13": 0.19, "Sc14": 0.12}, "mean_basin_volumes_Å3": {"Sc": 19.8, "S": 25.9}, "electrons_outside_the_atoms_per_formula_unit": 0.39}, "ground_state": {"method": "r²SCAN", "program": "our DFT code", "energy_above_hull_meV_per_atom": 112, "magnetic_order": "antiferromagnetic", "kind_of_order_is_decided_in_this_method": false}, "notes_on_the_results": {"notes": ["The density has maxima away from the nuclei, whose 0.39 electrons per formula unit belong to no atom.", "The remaining notes are on the crystal's structure and ground state.", "The magnetic order is undecided, since the lowest states are too close to rank with confidence."]}, "run_times": {"this_property": ["Our DFT code, r²SCAN single point with Bader charges (88 atoms, 60 k-points, spin-polarised): 14 min on 32 vCPUs (Intel Xeon)."]}}